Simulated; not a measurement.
{"material": "P4/mmm TiAl(110) on R-3m Ba₃Nb₂O₈(01-12)", "family": "metals on semiconductors and insulators", "design": {"substrate": "Ba3Nb2O8", "film": "TiAl", "fit": 1}, "method": "One abrupt interface between two stoichiometric slabs in vacuum, at 0 K, with the film strained to the substrate. Indices are on the axes of each space group's standard setting. Each crystal was relaxed beforehand in r²SCAN+rVV10 in VASP. The learned potential PET-MAD ranked its faces and endings, and with D3 chose the arrangement, and but for magnetic metals and some other magnets set the film's thinning and inner displacements and each slab's far face, which DFT holds as they are. r²SCAN+rVV10 in our DFT code (PAW, 480 eV, dipole correction) relaxed up to 6 Å on each side of the interface, and the same atoms of each slab alone, for up to three pairs of endings. The values are those of the pair with the highest work of separation less the cost of its two cuts, which is the potential's less what the bare slabs gain in DFT. Band edges are those of the unstrained bulk crystals in HSE06, plus any spin–orbit shift from r²SCAN in VASP, lined up by the atoms' potentials in each slab's middle, and followed to the interface along any field there.", "check_against_measurements": {"summary": "The barriers were compared with published measurements on 249 pairs, whatever face was measured and with a pair's two barriers related by its measured gap, and were 0.45 eV off for electrons and 0.53 for holes (root mean square), with the largest misses on wide gaps. Their differences between two substrates under one metal beat predicting none, though for electrons only narrowly without the gaps of over 5 eV, but those between two metals on one substrate didn't: they were 0.44 eV off against 0.38, though 70% of those measured at 0.2 eV or more had the right sign. The works were compared with those of 62 pairs, mostly from liquid drops on ceramics or glass and then raised by 28% (the median by which the solid metals' calculated surface energies exceed their liquids' measured surface tensions), and were 0.76 J/m² too high on average, most of all on nitrides, SiC and diamond, and their differences were worse than predicting none (1.04 against 0.54 J/m²). The dipole is unchecked. Where two metals' barriers were calculated to differ by 0.65 eV or more, the measured difference was typically a third of that, so a ranking of metals is the calculation's, and may not hold in real contacts. The 25 electron barriers that were calculated at 0.6 eV or less, with 1.5 eV or more for holes, were 0.5 eV too low on average. About a fifth of the library was added after this comparison: most of its magnets, ordered alloys and semimetals, every crystal of over 24 atoms, and those with Pr, Nd or a noble gas. Eleven electron barriers with those metals, seven of them Cr's, were then 0.77 eV off, or 0.43 without Cr on BN, which was 2.2 eV too low. Three more were stopped unfinished.", "properties": {"electron barrier": {"bar": "missed, with an error in a change of substrate of 0.63 eV, against a bar of 0.40 and 1.31 for predicting no change", "least_change_taken_as_resolved": "0.65 eV"}, "hole barrier": {"bar": "missed, with an error in a change of substrate of 0.80 eV, against a bar of 0.40 and 1.71 for predicting no change", "least_change_taken_as_resolved": "0.8 eV"}}, "failed": {"a barrier's change between two metals on one substrate": "an error of 0.44 eV, against a bar of 0.40 and 0.38 for predicting no change", "work of separation": "an error in a change of 1.04 J/m², against a bar of 0.45 and 0.54 for predicting no change"}}, "known_limit": "Against measurements of liquid metals on crystals with a gap, this method's works of separation did worse than predicting no change. They are those of ideal, clean faces, and can be many times the measured ones, above all on diamond, SiC and nitrides. Our DFT code often warns that a k-mesh, which is shifted off Γ, lacks the crystal's symmetry. For 107 bulk crystals with that warning, the HSE06 gaps were within 0.1 eV of VASP's. Its effect on the slabs is untested.", "warnings": ["Nothing tests how far the two crystals would react in time, or whether this interface could be grown. Other faces, endings or oxygen contents can give very different values."], "substrate": {"formula": "Ba3Nb2O8", "space_group": "R-3m", "lattice_lengths_A": [6.006, 6.006, 21.349], "face": "(01-12)", "cells_in_the_ending": 1, "outer_planes_before_relaxing": "O, BaO at 0.4 Å, Nb at 1.3 Å, BaO₂ at 2.1 Å", "on_the_relaxed_bare_face": "each element's outermost atom lies at a depth of 0.0 Å for O, 0.6 Å for Ba and 1.3 Å for Nb", "hse06_gap_eV": 6.19, "r2scan_rvv10_gap_without_spin_orbit_coupling_eV": 5.24, "spin_orbit_coupling_included": true, "bare_ionisation_energy_eV": 6.84, "bare_electron_affinity_eV": 0.65}, "film": {"formula": "TiAl", "space_group": "P4/mmm", "lattice_lengths_A": [2.806, 2.806, 4.061], "face": "(110)", "cells_in_the_ending": 1, "outer_planes_before_relaxing": "TiAl, TiAl at 2.0 Å", "on_the_relaxed_bare_face": "each element's outermost atom lies at a depth of 0.0 Å for Al and 0.0 Å for Ti", "note": "The lattice lengths are the unstrained crystal's, and the bare levels the strained film's.", "bare_work_function_eV": 4.21}, "fit": "6 cells of TiAl(110) on 2 of Ba₃Nb₂O₈(01-12), with [1-10] along [01-1-1], in 95.1 Å² and 176 atoms; the film is strained by −0.3% and −1.4% in the plane and +1.0% along its normal", "values": {"electron_barrier_eV": 1.7, "hole_barrier_eV": 4.49, "work_of_separation_J_per_m2": 1.15, "shortest_distance_across_A": 1.92, "interface_dipole_eV": 1.86}, "standard_errors": {}, "definitions": {"electron_barrier_eV": "The substrate's conduction edge less the Fermi level.", "hole_barrier_eV": "The Fermi level less the substrate's valence edge.", "work_of_separation_J_per_m2": "The energy to part the interface into two relaxed slabs, with the film still strained.", "shortest_distance_across_A": "The shortest distance between an atom of the substrate and one of the film.", "interface_dipole_eV": "How far joining raises the film's levels against the substrate's, from where a common vacuum level puts them."}, "search": ["the learned potential PET-MAD, with D3's dispersion, relaxed 32 placings, and has a work of separation of 1.27 J/m² for this one", "Ba₃Nb₂O₈ ends, before relaxing and in one cell of its face, in O, BaO at 0.4 Å, Nb at 1.3 Å, BaO₂ at 2.1 Å", "TiAl ends, before relaxing and in one cell of its face, in TiAl, TiAl at 2.0 Å", "TiAl's (110) is (100) on the fcc-like axes that are often used for it"], "other_endings": [], "bonding": "shortest distance across 1.92 Å (Ti–O, the film's atom first); contacts within 1.17 times their covalent radii and 0.7 Å of both atoms' shortest: Ti–O 4.2 per nm² at 1.92–1.93 Å, Ti–Ba 2.1 per nm² at 2.92–4.35 Å, Al–Nb 2.1 per nm² at 3.23–3.24 Å, Al–Ba 2.1 per nm² at 3.36–3.65 Å", "structure": {"cell_A": [[0.0, 7.916, 0.0], [-12.012, 0.0, 0.0], [0.0, 0.0, 44.8]], "symbols": "O Ba O Nb O O Ba O O Nb O Ba O O Ba O Nb O O Ba O O Nb O Ba O O Ba O Nb O O Ba O O Nb O Ba O O Ba O Nb O O Ba O O Nb O Ba O O Ba O Nb O O Ba O O Nb O Ba O O Ba O Nb O O Ba O O Nb O Ba O O Ba O Nb O O Ba O O Nb O Ba O O Ba O Nb O O Ba O O Nb O Ba O Ti Al Ti Al Ti Al Ti Al Ti Al Ti Al Ti Al Ti Al Ti Al Ti Al Ti Al Ti Al Ti Al Ti Al Ti Al Ti Al Ti Al Ti Al Ti Al Ti Al Ti Al Ti Al Ti Al Ti Al Ti Al Ti Al Ti Al Ti Al Ti Al Ti Al Ti Al Ti Al Ti Al Ti Al Ti Al Ti Al", "substrate_atoms": 104, "positions_from_the_learned_potential_A": [[-6.55, 5.89, 7.08], [-2.87, 4.95, 7.66], [-0.54, 0.85, 8.05], [-6.05, 7.05, 8.41], [-4.35, 3.4, 9.25], [-1.54, 3.59, 9.38], [-2.75, 1.13, 9.52], [-1.22, 6.67, 9.83], [-4.22, 6.82, 8.88], [-5.92, 3.26, 10.23], [-6.07, 1.65, 11.13], [-2.98, 5.16, 11.27], [-5.77, 4.55, 11.55], [-3.07, 7.82, 11.88], [-6.01, 7.22, 12.24], [-2.96, 2.88, 12.44], [-3.0, 1.22, 13.2], [-1.5, 5.68, 13.92], [-4.51, 5.68, 13.92], [-6.01, 3.36, 14.09], [-4.51, 1.04, 14.26], [-1.5, 1.04, 14.26], [-3.0, 5.5, 14.97], [-3.0, 3.85, 15.78], [-0.0, 7.45, 15.95], [-3.0, 6.83, 16.26], [-6.01, 2.17, 16.59], [-3.0, 1.55, 16.9], [-0.0, 5.15, 17.07], [-6.01, 3.49, 17.88], [-4.5, 0.05, 18.59], [-1.51, 0.05, 18.59], [-3.0, 5.64, 18.76], [-1.51, 3.31, 18.94], [-4.5, 3.31, 18.94], [-6.01, 7.78, 19.65], [-6.02, 6.11, 20.4], [-2.97, 1.74, 20.62], [-6.02, 1.2, 20.99], [-3.1, 4.36, 21.27], [-6.0, 3.85, 21.44], [-3.34, 7.34, 21.65], [-3.08, 5.73, 22.51], [-1.57, 2.2, 23.57], [-4.45, 1.98, 24.07], [-6.04, 7.8, 23.3], [-4.6, 5.48, 23.53], [-1.41, 5.7, 23.28], [-2.82, 1.96, 24.91], [-2.23, 0.21, 25.47], [-0.02, 4.17, 24.8], [-2.5, 3.7, 25.68], [-0.55, 5.89, 7.08], [-8.88, 4.95, 7.66], [-6.55, 0.85, 8.05], [-0.05, 7.05, 8.41], [-10.35, 3.4, 9.25], [-7.54, 3.59, 9.38], [-8.75, 1.13, 9.52], [-7.22, 6.67, 9.83], [-10.22, 6.82, 8.88], [-11.93, 3.26, 10.23], [-0.06, 1.65, 11.13], [-8.99, 5.16, 11.27], [-11.78, 4.55, 11.55], [-9.08, 7.82, 11.88], [-0.0, 7.22, 12.24], [-8.97, 2.88, 12.44], [-9.01, 1.22, 13.2], [-7.5, 5.68, 13.92], [-10.52, 5.68, 13.92], [-12.01, 3.36, 14.09], [-10.52, 1.04, 14.26], [-7.5, 1.04, 14.26], [-9.01, 5.5, 14.97], [-9.01, 3.85, 15.78], [-6.01, 7.45, 15.95], [-9.01, 6.83, 16.26], [-12.01, 2.17, 16.59], [-9.01, 1.55, 16.9], [-6.01, 5.15, 17.07], [-12.01, 3.49, 17.88], [-10.5, 0.05, 18.59], [-7.51, 0.05, 18.59], [-9.01, 5.64, 18.76], [-7.51, 3.31, 18.94], [-10.5, 3.31, 18.94], [-12.01, 7.78, 19.65], [-12.0, 6.05, 20.26], [-9.03, 1.74, 20.62], [-12.01, 1.12, 21.04], [-8.92, 4.37, 21.26], [-12.0, 3.85, 21.42], [-8.66, 7.36, 21.72], [-8.93, 5.72, 22.53], [-7.57, 2.01, 24.09], [-10.45, 2.22, 23.57], [-12.0, 7.91, 23.72], [-10.61, 5.68, 23.29], [-7.42, 5.45, 23.55], [-9.21, 2.0, 24.92], [-9.8, 0.23, 25.47], [-5.97, 4.0, 25.11], [-9.58, 3.73, 25.7], [-2.02, 1.88, 37.72], [-0.02, 3.86, 37.71], [-2.02, 7.82, 35.73], [-0.02, 1.88, 35.76], [-2.02, 1.88, 33.74], [-0.02, 7.82, 33.74], [-1.99, 7.82, 31.76], [-0.02, 1.88, 31.73], [-2.0, 1.87, 29.73], [-0.02, 7.83, 29.62], [-2.16, 7.89, 27.36], [-0.02, 1.9, 27.77], [-10.03, 1.88, 37.72], [-8.03, 3.86, 37.71], [-10.03, 7.82, 35.73], [-8.03, 1.88, 35.76], [-10.03, 1.88, 33.74], [-8.03, 7.82, 33.74], [-10.06, 7.82, 31.76], [-8.06, 1.88, 31.77], [-10.05, 1.87, 29.74], [-8.08, 7.82, 29.76], [-9.88, 7.91, 27.36], [-7.92, 1.86, 27.88], [-6.03, 1.88, 37.72], [-4.03, 3.86, 37.71], [-6.02, 7.82, 35.73], [-4.02, 1.88, 35.76], [-6.02, 1.88, 33.74], [-4.02, 7.82, 33.74], [-6.02, 7.82, 31.79], [-3.98, 1.88, 31.77], [-6.02, 1.85, 29.88], [-3.97, 7.82, 29.76], [-6.03, 7.77, 27.86], [-4.13, 1.86, 27.88], [-2.02, 5.84, 37.72], [-0.02, 7.82, 37.71], [-2.02, 3.86, 35.73], [-0.02, 5.84, 35.76], [-2.02, 5.84, 33.74], [-0.02, 3.86, 33.74], [-1.99, 3.86, 31.76], [-0.02, 5.84, 31.72], [-2.0, 5.86, 29.73], [-0.02, 3.87, 29.63], [-2.24, 3.8, 27.55], [-0.02, 5.88, 27.79], [-10.03, 5.84, 37.72], [-8.03, 7.82, 37.71], [-10.03, 3.86, 35.73], [-8.03, 5.84, 35.76], [-10.03, 5.84, 33.74], [-8.03, 3.86, 33.74], [-10.06, 3.86, 31.76], [-8.07, 5.85, 31.77], [-10.05, 5.86, 29.73], [-8.07, 3.86, 29.82], [-9.81, 3.8, 27.56], [-7.97, 5.85, 27.88], [-6.03, 5.84, 37.72], [-4.03, 7.82, 37.71], [-6.02, 3.86, 35.73], [-4.02, 5.84, 35.76], [-6.02, 5.84, 33.74], [-4.02, 3.86, 33.74], [-6.02, 3.86, 31.79], [-3.98, 5.84, 31.77], [-6.02, 5.87, 29.9], [-3.98, 3.86, 29.82], [-6.03, 3.89, 28.08], [-4.09, 5.85, 27.89]], "relaxed_positions_A": [[-6.55, 5.89, 7.08], [-2.87, 4.95, 7.66], [-0.54, 0.85, 8.05], [-6.05, 7.05, 8.41], [-4.35, 3.4, 9.25], [-1.54, 3.59, 9.38], [-2.75, 1.13, 9.52], [-1.22, 6.67, 9.83], [-4.22, 6.82, 8.88], [-5.92, 3.26, 10.23], [-6.07, 1.65, 11.13], [-2.98, 5.16, 11.27], [-5.77, 4.55, 11.55], [-3.07, 7.82, 11.88], [-6.01, 7.22, 12.24], [-2.96, 2.88, 12.44], [-3.0, 1.22, 13.2], [-1.5, 5.68, 13.92], [-4.51, 5.68, 13.92], [-6.01, 3.36, 14.09], [-4.51, 1.04, 14.26], [-1.5, 1.04, 14.26], [-3.0, 5.5, 14.97], [-3.0, 3.85, 15.78], [0.0, 7.45, 15.95], [-3.0, 6.83, 16.26], [-6.01, 2.17, 16.59], [-3.0, 1.55, 16.9], [0.0, 5.15, 17.07], [-6.01, 3.49, 17.88], [-4.5, 0.05, 18.59], [-1.51, 0.05, 18.59], [-3.0, 5.64, 18.76], [-1.51, 3.31, 18.94], [-4.5, 3.31, 18.94], [-6.01, 7.78, 19.65], [-6.01, 6.06, 20.3], [-2.97, 1.76, 20.69], [-6.0, 1.18, 21.0], [-3.11, 4.34, 21.26], [-6.01, 3.85, 21.48], [-3.31, 7.29, 21.49], [-3.08, 5.75, 22.46], [-1.55, 2.27, 23.45], [-4.44, 2.07, 23.88], [-6.03, 7.85, 23.38], [-4.61, 5.54, 23.49], [-1.4, 5.73, 23.2], [-2.83, 2.04, 24.8], [-2.25, 0.25, 25.29], [-0.02, 4.21, 24.76], [-2.52, 3.79, 25.55], [-0.55, 5.89, 7.08], [-8.88, 4.95, 7.66], [-6.55, 0.85, 8.05], [-0.05, 7.05, 8.41], [-10.35, 3.4, 9.25], [-7.54, 3.59, 9.38], [-8.75, 1.13, 9.52], [-7.22, 6.67, 9.83], [-10.22, 6.82, 8.88], [-11.93, 3.26, 10.23], [-0.06, 1.65, 11.13], [-8.99, 5.16, 11.27], [-11.78, 4.55, 11.55], [-9.08, 7.82, 11.88], [-0.0, 7.22, 12.24], [-8.97, 2.88, 12.44], [-9.01, 1.22, 13.2], [-7.5, 5.68, 13.92], [-10.52, 5.68, 13.92], [-12.01, 3.36, 14.09], [-10.52, 1.04, 14.26], [-7.5, 1.04, 14.26], [-9.01, 5.5, 14.97], [-9.01, 3.85, 15.78], [-6.01, 7.45, 15.95], [-9.01, 6.83, 16.26], [-12.01, 2.17, 16.59], [-9.01, 1.55, 16.9], [-6.01, 5.15, 17.07], [-12.01, 3.49, 17.88], [-10.5, 0.05, 18.59], [-7.51, 0.05, 18.59], [-9.01, 5.64, 18.76], [-7.51, 3.31, 18.94], [-10.5, 3.31, 18.94], [-12.01, 7.78, 19.65], [-12.0, 6.04, 20.21], [-9.05, 1.76, 20.7], [-12.01, 1.12, 21.03], [-8.9, 4.36, 21.26], [-12.01, 3.86, 21.46], [-8.66, 7.33, 21.59], [-8.93, 5.74, 22.49], [-7.58, 2.11, 23.89], [-10.44, 2.28, 23.42], [-12.01, 7.96, 23.71], [-10.61, 5.72, 23.23], [-7.42, 5.5, 23.53], [-9.19, 2.07, 24.79], [-9.79, 0.3, 25.32], [-5.95, 4.04, 25.06], [-9.58, 3.77, 25.58], [-2.03, 1.93, 37.64], [-0.02, 3.91, 37.63], [-2.02, 7.87, 35.65], [-0.02, 1.93, 35.69], [-2.02, 1.93, 33.66], [-0.02, 7.87, 33.66], [-1.98, 7.87, 31.66], [-0.02, 1.94, 31.63], [-2.0, 1.92, 29.66], [-0.03, 7.88, 29.49], [-2.16, 7.99, 27.2], [-0.03, 1.94, 27.62], [-10.03, 1.93, 37.64], [-8.03, 3.91, 37.63], [-10.03, 7.87, 35.65], [-8.03, 1.93, 35.69], [-10.03, 1.93, 33.66], [-8.03, 7.87, 33.66], [-10.07, 7.87, 31.66], [-8.06, 1.93, 31.67], [-10.06, 1.92, 29.64], [-8.07, 7.87, 29.62], [-9.89, 7.97, 27.22], [-7.91, 1.91, 27.75], [-6.03, 1.93, 37.64], [-4.03, 3.91, 37.63], [-6.03, 7.87, 35.65], [-4.02, 1.93, 35.69], [-6.02, 1.93, 33.66], [-4.02, 7.87, 33.66], [-6.03, 7.87, 31.71], [-3.99, 1.93, 31.67], [-6.02, 1.89, 29.78], [-3.97, 7.87, 29.62], [-6.02, 7.82, 27.73], [-4.13, 1.9, 27.75], [-2.03, 5.89, 37.64], [-0.02, 7.87, 37.63], [-2.02, 3.91, 35.65], [-0.02, 5.89, 35.69], [-2.02, 5.89, 33.66], [-0.02, 3.91, 33.66], [-1.98, 3.92, 31.66], [-0.02, 5.89, 31.62], [-1.99, 5.9, 29.61], [-0.03, 3.91, 29.48], [-2.24, 3.8, 27.45], [-0.02, 5.95, 27.63], [-10.03, 5.89, 37.64], [-8.03, 7.87, 37.63], [-10.03, 3.91, 35.65], [-8.03, 5.89, 35.69], [-10.03, 5.89, 33.66], [-8.03, 3.91, 33.66], [-10.07, 3.91, 31.66], [-8.07, 5.89, 31.67], [-10.07, 5.9, 29.61], [-8.07, 3.91, 29.7], [-9.82, 3.83, 27.49], [-7.97, 5.92, 27.74], [-6.03, 5.89, 37.64], [-4.03, 7.87, 37.63], [-6.03, 3.91, 35.65], [-4.02, 5.89, 35.69], [-6.02, 5.89, 33.66], [-4.02, 3.91, 33.66], [-6.03, 3.91, 31.69], [-3.98, 5.89, 31.67], [-6.02, 5.94, 29.78], [-3.98, 3.91, 29.7], [-6.02, 3.96, 27.98], [-4.08, 5.92, 27.74]], "largest_force_eV_per_A": 0.075}, "run_times": ["structure search with the learned potential PET-MAD and D3 (176 atoms): 519 s on 16 vCPUs (AMD EPYC).", "r²SCAN+rVV10 potentials and edges of a bulk crystal in our DFT code (13 atoms): 6 s on 16 vCPUs (AMD EPYC).", "HSE06 band edges of a bulk crystal in our DFT code (13 atoms): 11 s on 16 vCPUs (AMD EPYC).", "r²SCAN+rVV10 relaxation of a slab in our DFT code, 3 runs (72 to 176 atoms): 35 to 657 s each on 16 vCPUs (AMD EPYC, Intel Xeon).", "r²SCAN+rVV10 single point of a slab in our DFT code (176 atoms): 210 s on 60 vCPUs (Intel Xeon).", "r²SCAN+rVV10 single point of a slab in our DFT code, 2 runs (72 to 104 atoms): 59 to 204 s each on 16 vCPUs (AMD EPYC)."]}